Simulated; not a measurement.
{"reaction": "TiHBr3 + BH3 → TiH2Br2 + BH2Br", "what": "Exchange of ligands in the gas: Br on Ti changes places with H on the B of BH3.", "about": "One reaction of two uncharged molecules in the gas. The first is a precursor for atomic layer or chemical vapour deposition, a fragment of one or the product of its earlier exchanges, and the other a co-reactant, etchant, by-product or radical that it may meet. Such reactions run where doses overlap, and are only analogues of those on a surface. The reaction was listed by rule, so the same pair may react faster in another way, and its molecules may never have been made. Each is taken as a monomer, though some, such as BH3 and many of Al's, dimerise. Formulas show which atoms are joined, and no multiple bonds.", "method": {"program": "PySCF 2.15.1, in Gaussian basis sets with density fitting. Elements beyond Kr have scalar-relativistic core potentials, and lighter ones no relativity.", "search": "The learned potential OrbMol-v2 searched each molecule's shapes, conformers and spins. It sought the path from random guesses with the bonds half made, and by drawing the free molecules together, and followed each saddle down on both sides. Isomers of one complex are taken to interconvert freely.", "structures": "The lowest few forms of each molecule and the lowest path's saddles were relaxed in ωB97X-D3(BJ), in def2-TZVP with def2-SVP on C and H. So were that path's intermediates, and the reactants' complex and the deepest one where the potential binds them by over 34 kJ/mol, in one whole spin. That functional also gave the harmonic vibrations (by finite differences), the dipoles, the Mayer bond orders and the Hirshfeld charges, whose free atoms are spherical, spin-restricted Hartree–Fock ones.", "energies": "Single points on those structures in def2-TZVPD, with no counterpoise correction. ωB97M-V is the main method, and each molecule has the spin that is lowest in it. Open shells are unrestricted, and so is a singlet saddle, pair's complex or molecule with a partly filled d shell, where ωB97X-D3(BJ) finds that lower. Those states were tested for stability only in that functional, from which the others start. The d⁰ molecules of Cr, Ru and Os were tested too, unless a doubt says otherwise, but are taken as open shells only where all four functionals prefer that by 8 kJ/mol or more, since exact exchange favours it. Other singlet molecules are restricted and untested. r²SCAN has no exact exchange, and usually puts barriers too low. Spin–orbit coupling is left out, but for the levels of free O, OH and halogen atoms, which are from separate first-order PBE0 runs in our DFT code.", "CCSD(T)": "On restricted Hartree–Fock orbitals with a frozen core, in def2-TZVPP, plus MP2's change on going to def2-QZVPP. It isn't extrapolated to a complete basis. Transition metals' outer s and p shells, and the d shells of Ga to Br and In to I, are correlated in these valence bases with no counterpoise correction, which overbinds their saddles and complexes (by up to 26 kJ/mol, or 39%, in a few tests in MP2).", "thermal_terms": "Ideal gases at 1 bar, of rigid rotors with unscaled harmonic vibrations, each in one conformer. The entropy of modes under about 100 cm⁻¹ is damped by Grimme's formula. All the methods share these terms.", "rates": "Transition-state theory from the free reactants over each saddle, with Eckart's tunnelling. That is in series with their meeting, as hard spheres 5 Å across, and with the products' parting, by detailed balance with such a meeting (or for a single product, with its falling apart at kT/h). They're forward rates, in the limit of high pressure, with any complex in a steady state. An error of 10 kJ/mol changes one eightfold at 300 °C. The shared entropies' error can be tenfold too, and isn't in the spread."}, "known_errors": ["Against measurements on small molecules, ωB97M-V missed three of our five marks. Its reaction enthalpies are off by 7 kJ/mol on average (8%) in 27 cases with no transition metal, which passed, and by 20 (24%) in 14 with one, which missed. Its 16 rates of abstraction are off threefold on average, which passed. Its 12 other rates are off twentyfold, and their changes between like cases by 106%, which missed. The worst are its only two of transition metals: Ti(NMe2)4 with NH3 is ten million times too slow, for no known reason, and Fe(CO)4 with H2, which changes spin, 20,000 times too fast. Its 20 activation energies are off by 7 kJ/mol (42%), which missed. In that order CCSD(T), which lacks that Ti case, is off by 6%, 16%, elevenfold, eightfold and 21%. Four more cases have no calculated rate. Nearly all the rates are of silanes and germanes, and none is of Mo, W, Ru, Rh or Ir, nor of an exchange between centres, a silylation, an addition to an oxo or a transfer of O.", "In 47 random cases with a rate, most of them small, a separate search from other random starts gave one over ten times higher in 1 (2%), by 300,000 times, and over ten times lower in 2.", "DFT refines only the potential's lowest saddle for a stage, unless that fails. "], "molecules": {"TiHBr3": {"spin": "singlet", "reacting_bonds": ["Ti–Br 2.30 Å, order 1.20"], "dipole_D": 0.13, "symmetry_number": 3}, "BH3": {"spin": "singlet", "reacting_bonds": ["B–H 1.20 Å, order 0.98"], "charges_e": ["B +0.18"], "dipole_D": 0.0, "symmetry_number": 6}, "TiH2Br2": {"spin": "singlet", "reacting_bonds": ["Ti–H 1.67 Å, order 0.97"], "dipole_D": 0.24, "symmetry_number": 2}, "BH2Br": {"spin": "singlet", "reacting_bonds": ["B–Br 1.89 Å, order 1.34"], "charges_e": ["B +0.15"], "dipole_D": 0.66, "symmetry_number": 2}}, "reaction_enthalpy_at_298_K_kJ_mol": {"ωB97M-V": 100.0, "PW6B95-D3(BJ)": 109.4, "PBE0-D3(BJ)": 107.8, "r²SCAN-D4": 116.6, "CCSD(T)": 117.5, "range": "17.5 kJ/mol, 16% of their mean size", "signs": "agree"}, "of_which_zero_point_kJ_mol": -2.6, "reaction_entropy_at_298_K_J_mol_K": 23.2, "ωB97M-V_reaction_free_energy_at_1_bar_kJ_mol": {"100 °C": 90.9, "200 °C": 87.9, "300 °C": 84.8, "400 °C": 81.5}, "paths": [{"whole_spin": "singlet", "tries": 64, "path": "The lowest found. A lower one may exist.", "stages": [{"no_barrier": "On the potential the free reactants can fall together into an intermediate with both the old and the new bonds with no barrier. ωB97X-D3(BJ) single points at 23 places on that approach, from +1 to -94 kJ/mol over those molecules in their lowest spins, show none over 4 kJ/mol, though one between two of them wouldn't show, and that functional and basis tend to bind more than ωB97M-V does."}, {"no_barrier": "On the potential the free products can fall together into an intermediate with both the old and the new bonds with no barrier. ωB97X-D3(BJ) single points at 24 places on that approach, from +1 to -234 kJ/mol over those molecules in their lowest spins, show none over 4 kJ/mol, though one between two of them wouldn't show, and that functional and basis tend to bind more than ωB97M-V does."}], "lowest_complexes_found": [{"what": "the reactants' complex", "enthalpy_over_the_free_reactants_at_298_K_kJ_mol": {"ωB97M-V": -176.1, "PW6B95-D3(BJ)": -201.6, "PBE0-D3(BJ)": -208.7, "r²SCAN-D4": -209.1, "range": "33.0 kJ/mol, 17% of their mean size", "signs": "agree"}, "entropy_at_298_K_J_mol_K": -159.4, "parting": ["Ti–Br 2.31 Å, order 1.25", "B–H 1.26 Å, order 0.66"], "forming": ["Ti–H 1.93 Å, order 0.30", "B–Br 3.62 Å, order 0.00"], "other_bonds_between_the_two": ["Ti–B 2.11 Å, order 0.73", "Ti–H 1.93 Å, order 0.29", "H–B 1.26 Å, order 0.66"], "charge_on_the_first_reactants_atoms_e": 0.09}, {"what": "an intermediate with both the old and the new bonds", "enthalpy_over_the_free_reactants_at_298_K_kJ_mol": {"ωB97M-V": -89.5, "PW6B95-D3(BJ)": -102.4, "PBE0-D3(BJ)": -107.9, "r²SCAN-D4": -96.8, "range": "18.4 kJ/mol, 19% of their mean size", "signs": "agree"}, "entropy_at_298_K_J_mol_K": -152.9, "parting": ["Ti–Br 2.54 Å, order 0.59", "B–H 1.25 Å, order 0.72"], "forming": ["Ti–H 1.98 Å, order 0.24", "B–Br 2.08 Å, order 0.81"], "other_bonds_between_the_two": ["Ti–B 2.22 Å, order 0.47", "Ti–H 1.98 Å, order 0.24"], "charge_on_the_first_reactants_atoms_e": 0.08}]}], "rates": {"no_saddle": "The methods enter only by the reaction's free energy, so their agreement says nothing of the rate's error.", "°C": [100, 200, 300, 400], "log10_rate_constant_cm3_per_molecule_and_s": {"ωB97M-V": [-22.3, -19.2, -17.2, -15.8], "PW6B95-D3(BJ)": [-23.6, -20.2, -18.0, -16.5], "PBE0-D3(BJ)": [-23.4, -20.1, -17.9, -16.4], "r²SCAN-D4": [-24.6, -21.0, -18.7, -17.0], "CCSD(T)": [-24.7, -21.1, -18.8, -17.1], "range": [2.4, 1.9, 1.6, 1.3]}, "ωB97M-V_log10_chance_per_collision": [-13.1, -10.0, -8.1, -6.7], "ωB97M-V_limited_at_300_°C_by": "the products' parting, so this is only a ceiling, and the need to line up can make the real rate far lower"}, "doubts": ["Some of these results are doubtful; see the notes after them."], "notes_on_the_results": {"doubts": ["At 100 °C and 1 bar a complex's free energy in ωB97M-V is 117 kJ/mol under both the free reactants' and the products'. So once collisions have cooled it the pair can be held there, and the products may come far more slowly than this rate, which counts only free reactants."]}, "run_times": ["search over shapes, conformers and spins, with the learned potential OrbMol-v2, 4 runs (4 to 5 atoms): 12 to 19 s each on 4 vCPUs (AMD EPYC).", "ωB97X-D3(BJ) relaxations and vibrations, and single points in four functionals, in PySCF, 2 runs (5 atoms): 139 to 195 s each on 8 vCPUs (AMD EPYC, Intel Xeon).", "ωB97X-D3(BJ) relaxations and vibrations, and single points in four functionals, in PySCF, 2 runs (4 atoms): 14 to 43 s each on 4 vCPUs (AMD EPYC).", "search for a reaction's path, with the learned potential OrbMol-v2 (9 atoms): 171 s on 16 vCPUs (AMD EPYC).", "ωB97X-D3(BJ) single points along a path, in PySCF, 2 runs (9 atoms): 320 to 333 s each on 8 vCPUs (AMD EPYC).", "ωB97X-D3(BJ) relaxation of a complex, its vibrations, and single points in four functionals, in PySCF, 2 runs (9 atoms): 603 to 633 s each on 8 vCPUs (AMD EPYC).", "CCSD(T) in a triple-zeta basis, and MP2 in that and a quadruple-zeta one, in PySCF (5 atoms): 428 s on 16 vCPUs (AMD EPYC).", "CCSD(T) in a triple-zeta basis, and MP2 in that and a quadruple-zeta one, in PySCF, 2 runs (4 atoms): 5 to 48 s each on 4 vCPUs (AMD EPYC).", "CCSD(T) in a triple-zeta basis, and MP2 in that and a quadruple-zeta one, in PySCF (5 atoms): 159 s on 8 vCPUs (AMD EPYC)."]}